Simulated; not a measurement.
{"material": "I4₁/amd BaCu₂O₂(100) on P-3m1 MgBe₂N₂(0001)", "family": "junctions of semiconductors and insulators", "design": {"substrate": "MgBe2N2", "film": "BaCu2O2", "fit": 1}, "method": "One abrupt interface between two stoichiometric slabs in vacuum, at 0 K, with the film strained to the substrate. Indices are on the axes of each space group's standard setting. Each crystal was relaxed beforehand in r²SCAN+rVV10 in VASP. The learned potential PET-MAD ranked its faces and endings, and with D3 chose the arrangement, and but for magnetic metals and some other magnets set the film's thinning and inner displacements and each slab's far face, which DFT holds as they are. r²SCAN+rVV10 in our DFT code (PAW, 480 eV, dipole correction) relaxed up to 6 Å on each side of the interface, and the same atoms of each slab alone, for up to three pairs of endings. The values are those of the pair with the highest work of separation less the cost of its two cuts, which is the potential's less what the bare slabs gain in DFT. Band edges are those of the unstrained bulk crystals in HSE06, plus any spin–orbit shift from r²SCAN in VASP, lined up by the atoms' potentials in each slab's middle, and followed to the interface along any field there.", "check_against_measurements": {"summary": "The valence offsets were compared with published measurements on 103 pairs, whatever face was measured, and the conduction offsets on 40, many of them derived from measured gaps. They were 0.91 and 0.93 eV off (root mean square). Half of the valence offsets were within 0.38 eV, but 19 missed by over 1 eV, and the worst by 3.9 eV. Sorted afterwards, those with a face that is said to be made neutral by a partly filled plane, or with a warning of a field, did no better than predicting no change, and those with a gap of over 6 eV were about 1.2 eV off. The work and the dipole are unchecked. About a fifth of the library was added after this comparison: most of its magnets, ordered alloys and semimetals, every crystal of over 24 atoms, and those with Pr, Nd or a noble gas.", "properties": {"valence offset": {"bar": "missed, with a mean error in a change of 0.92 eV, against a bar of 0.35 and 1.76 for predicting no change", "least_change_taken_as_resolved": "0.95 eV"}, "conduction offset": {"bar": "missed, with a mean error in a change of 0.70 eV, against a bar of 0.35 and 1.42 for predicting no change", "least_change_taken_as_resolved": "0.95 eV"}}}, "known_limit": "Our DFT code often warns that a k-mesh, which is shifted off Γ, lacks the crystal's symmetry. For 107 bulk crystals with that warning, the HSE06 gaps were within 0.1 eV of VASP's. Its effect on the slabs is untested.", "warnings": ["Nothing tests how far the two crystals would react in time, or whether this interface could be grown. Other faces, endings or oxygen contents can give very different values."], "caution": "Some of these results are doubtful; see the notes after them.", "substrate": {"formula": "MgBe2N2", "space_group": "P-3m1", "lattice_lengths_A": [2.937, 2.937, 5.053], "face": "(0001)", "cells_in_the_ending": 1, "outer_planes_before_relaxing": "Be, N at 0.5 Å, Mg at 1.9 Å", "on_the_relaxed_bare_face": "each element's outermost atom lies at a depth of 0.0 Å for Be, 0.3 Å for N and 1.8 Å for Mg", "hse06_gap_eV": 5.43, "r2scan_rvv10_gap_without_spin_orbit_coupling_eV": 4.77, "spin_orbit_coupling_included": false, "bare_ionisation_energy_eV": 5.26, "bare_electron_affinity_eV": -0.17}, "film": {"formula": "BaCu2O2", "space_group": "I4_1/amd", "lattice_lengths_A": [5.693, 5.693, 10.027], "face": "(100)", "cells_in_the_ending": 1, "outer_planes_before_relaxing": "Cu, Ba₂Cu₂O₄ at 1.4 Å, Cu₂ at 2.8 Å (the cut goes through a plane of Cu₂, and leaves it partly filled, with Cu)", "on_the_relaxed_bare_face": "each element's outermost atom lies at a depth of 0.0 Å for Cu, 0.4 Å for O and 0.4 Å for Ba", "note": "The lattice lengths are the unstrained crystal's, and the bare levels the strained film's.", "hse06_gap_eV": 2.58, "r2scan_rvv10_gap_without_spin_orbit_coupling_eV": 1.58, "spin_orbit_coupling_included": true, "bare_ionisation_energy_eV": 4.43, "bare_electron_affinity_eV": 1.84}, "fit": "1 cell of BaCu₂O₂(100) on 8 of MgBe₂N₂(0001), with [010] along [11-20], in 59.8 Å² and 230 atoms; the film is strained by +3.2% and +1.5% in the plane and −1.2% along its normal", "values": {"valence_offset_eV": -0.05, "conduction_offset_eV": -2.89, "work_of_separation_J_per_m2": 0.99, "shortest_distance_across_A": 1.66, "interface_dipole_eV": -0.88, "alignment": "between types I and II, as the two valence edges are nearly level"}, "standard_errors": {}, "definitions": {"valence_offset_eV": "The film's valence edge less the substrate's.", "conduction_offset_eV": "The film's conduction edge less the substrate's.", "work_of_separation_J_per_m2": "The energy to part the interface into two relaxed slabs, with the film still strained.", "shortest_distance_across_A": "The shortest distance between an atom of the substrate and one of the film.", "interface_dipole_eV": "How far joining raises the film's levels against the substrate's, from where a common vacuum level puts them."}, "search": ["the learned potential PET-MAD, with D3's dispersion, relaxed 32 placings, and has a work of separation of 1.16 J/m² for this one", "MgBe₂N₂ ends, before relaxing and in one cell of its face, in Be, N at 0.5 Å, Mg at 1.9 Å", "BaCu₂O₂ ends, before relaxing and in one cell of its face, in Cu, Ba₂Cu₂O₄ at 1.4 Å, Cu₂ at 2.8 Å (the cut goes through a plane of Cu₂, and leaves it partly filled, with Cu)"], "other_endings": [], "bonding": "shortest distance across 1.66 Å (O–Be, the film's atom first); contacts within 1.17 times their covalent radii and 0.7 Å of both atoms' shortest: O–Be 3.3 per nm² at 1.66–1.67 Å, Cu–N 1.7 per nm² at 1.88 Å, Cu–Be 5.0 per nm² at 2.34–2.43 Å, Ba–Be 1.7 per nm² at 2.73 Å, Ba–N 3.3 per nm² at 3.14–3.16 Å", "structure": {"cell_A": [[5.874, 0.0, 0.0], [0.0, 10.175, 0.0], [0.0, 0.0, 51.84]], "symbols": "Be N Mg N Be Be N Mg N Be Be N Mg N Be Be N Mg N Be Be N Mg N Be Be N Mg N Be Be N Mg N Be Be N Mg N Be Be N Mg N Be Be N Mg N Be Be N Mg N Be Be N Mg N Be Be N Mg N Be Be N Mg N Be Be N Mg N Be Be N Mg N Be Be N Mg N Be Be N Mg N Be Be N Mg N Be Be N Mg N Be Be N Mg N Be Be N Mg N Be Be N Mg N Be Be N Mg N Be Be N Mg N Be Be N Mg N Be Be N Mg N Be Be N Mg N Be Be N Mg N Be Be N Mg N Be Be N Mg N Be Be N Mg N Be Cu Ba Ba Cu Cu O O O O Cu Cu Ba Ba Cu Cu O O O O Cu Cu Ba Ba Cu Cu O O O O Cu Cu Ba Ba Cu Cu O O O O Cu Cu Ba Ba Cu Cu O O O O Cu Cu Ba Ba Cu Cu O O O O Cu Cu Ba Ba Cu Cu O O O O Cu", "substrate_atoms": 160, "positions_from_the_learned_potential_A": [[1.47, 0.85, 6.7], [0.0, 1.7, 7.04], [0.01, 0.0, 8.49], [1.47, 0.85, 9.89], [0.0, 1.7, 10.36], [1.47, 0.85, 11.66], [-0.0, 1.7, 12.14], [0.0, 0.0, 13.53], [1.47, 0.85, 14.93], [-0.0, 1.7, 15.41], [1.47, 0.85, 16.71], [-0.0, 1.7, 17.19], [0.0, 0.0, 18.59], [1.47, 0.85, 19.98], [-0.0, 1.7, 20.46], [1.47, 0.84, 21.76], [5.87, 1.69, 22.22], [5.82, 0.01, 23.64], [1.47, 0.81, 25.08], [5.87, 1.7, 25.43], [4.41, 0.85, 6.7], [2.94, 1.7, 7.04], [2.94, 0.0, 8.49], [4.41, 0.85, 9.89], [2.94, 1.7, 10.36], [4.41, 0.85, 11.66], [2.94, 1.7, 12.14], [2.94, -0.0, 13.53], [4.41, 0.85, 14.93], [2.94, 1.7, 15.41], [4.41, 0.85, 16.71], [2.94, 1.7, 17.19], [2.94, -0.0, 18.59], [4.41, 0.85, 19.98], [2.94, 1.7, 20.46], [4.41, 0.86, 21.75], [2.94, 1.69, 22.22], [2.99, 0.01, 23.64], [4.41, 0.89, 25.05], [2.94, 1.7, 25.43], [2.94, 3.39, 6.7], [1.47, 4.24, 7.04], [1.47, 2.55, 8.49], [2.94, 3.39, 9.89], [1.47, 4.24, 10.36], [2.94, 3.39, 11.66], [1.47, 4.24, 12.14], [1.47, 2.54, 13.53], [2.94, 3.39, 14.93], [1.47, 4.24, 15.41], [2.94, 3.39, 16.71], [1.47, 4.24, 17.19], [1.47, 2.54, 18.59], [2.94, 3.39, 19.98], [1.47, 4.24, 20.46], [2.94, 3.39, 21.75], [1.47, 4.24, 22.22], [1.47, 2.52, 23.6], [2.92, 3.37, 25.02], [1.47, 4.12, 25.42], [1.47, 5.94, 6.7], [0.0, 6.78, 7.04], [0.01, 5.09, 8.49], [1.47, 5.94, 9.89], [0.0, 6.78, 10.36], [1.47, 5.94, 11.66], [-0.0, 6.78, 12.14], [-0.0, 5.09, 13.53], [1.47, 5.94, 14.93], [-0.0, 6.78, 15.41], [1.47, 5.94, 16.71], [-0.0, 6.78, 17.19], [-0.0, 5.09, 18.59], [1.47, 5.94, 19.98], [-0.0, 6.78, 20.46], [1.47, 5.92, 21.75], [0.0, 6.78, 22.23], [5.84, 5.04, 23.64], [1.47, 5.89, 25.02], [5.86, 6.83, 25.31], [0.0, 3.39, 6.7], [4.41, 4.24, 7.04], [4.41, 2.55, 8.49], [0.0, 3.39, 9.89], [4.41, 4.24, 10.36], [5.87, 3.39, 11.66], [4.41, 4.24, 12.14], [4.41, 2.54, 13.53], [5.87, 3.39, 14.93], [4.41, 4.24, 15.41], [5.87, 3.39, 16.71], [4.41, 4.24, 17.19], [4.41, 2.54, 18.59], [5.87, 3.39, 19.98], [4.41, 4.24, 20.46], [5.87, 3.39, 21.75], [4.41, 4.24, 22.23], [4.41, 2.57, 23.67], [0.02, 3.37, 25.03], [4.4, 4.25, 25.71], [4.41, 5.94, 6.7], [2.94, 6.78, 7.04], [2.94, 5.09, 8.49], [4.41, 5.94, 9.89], [2.94, 6.78, 10.36], [4.41, 5.94, 11.66], [2.94, 6.78, 12.14], [2.94, 5.09, 13.53], [4.41, 5.94, 14.93], [2.94, 6.78, 15.41], [4.41, 5.94, 16.71], [2.94, 6.78, 17.19], [2.94, 5.09, 18.59], [4.41, 5.94, 19.98], [2.94, 6.78, 20.46], [4.41, 5.94, 21.76], [2.94, 6.78, 22.23], [2.97, 5.04, 23.64], [4.41, 6.0, 25.06], [2.95, 6.83, 25.31], [2.94, 8.48, 6.7], [1.47, 9.33, 7.04], [1.47, 7.63, 8.49], [2.94, 8.48, 9.89], [1.47, 9.33, 10.36], [2.94, 8.48, 11.66], [1.47, 9.33, 12.14], [1.47, 7.63, 13.53], [2.94, 8.48, 14.93], [1.47, 9.33, 15.41], [2.94, 8.48, 16.71], [1.47, 9.33, 17.19], [1.47, 7.63, 18.59], [2.94, 8.48, 19.98], [1.47, 9.33, 20.46], [2.94, 8.49, 21.74], [1.47, 9.33, 22.22], [1.47, 7.63, 23.54], [2.9, 8.47, 25.06], [1.47, 9.29, 25.22], [0.0, 8.48, 6.7], [4.41, 9.33, 7.04], [4.41, 7.63, 8.49], [0.0, 8.48, 9.89], [4.41, 9.33, 10.36], [-0.0, 8.48, 11.66], [4.41, 9.33, 12.14], [4.41, 7.63, 13.53], [-0.0, 8.48, 14.93], [4.41, 9.33, 15.41], [-0.0, 8.48, 16.71], [4.41, 9.33, 17.19], [4.41, 7.63, 18.59], [-0.0, 8.48, 19.98], [4.41, 9.33, 20.46], [5.87, 8.49, 21.74], [4.41, 9.33, 22.23], [4.41, 7.71, 23.64], [0.04, 8.47, 25.05], [4.41, 9.48, 25.8], [1.46, 4.97, 45.14], [4.4, 6.82, 44.73], [1.47, 9.52, 44.7], [2.92, 3.06, 44.75], [0.0, 3.06, 44.75], [1.46, 6.82, 44.73], [4.38, 9.28, 44.57], [4.4, 4.11, 44.58], [1.46, 1.96, 44.6], [4.4, 0.33, 43.25], [1.46, 6.01, 43.02], [1.47, 1.85, 41.9], [4.4, 4.32, 41.9], [0.0, 8.14, 41.94], [2.92, 8.14, 41.94], [4.4, 1.65, 41.95], [1.46, 4.53, 41.87], [1.46, 9.28, 41.93], [4.4, 7.02, 41.92], [1.46, 5.67, 40.48], [4.4, 0.58, 40.48], [4.4, 6.95, 39.07], [1.46, 9.48, 39.07], [2.93, 3.13, 39.07], [5.87, 3.13, 39.07], [1.46, 6.83, 39.07], [4.4, 9.6, 39.07], [4.4, 4.23, 39.07], [1.47, 2.03, 39.07], [4.4, 0.59, 37.67], [1.46, 5.67, 37.66], [1.47, 1.86, 36.26], [4.4, 4.39, 36.26], [5.87, 8.21, 36.26], [2.93, 8.22, 36.26], [4.4, 1.75, 36.26], [1.47, 4.51, 36.26], [1.47, 9.32, 36.26], [4.4, 7.11, 36.26], [1.46, 5.67, 34.86], [4.4, 0.58, 34.85], [4.4, 6.95, 33.45], [1.46, 9.48, 33.45], [2.93, 3.13, 33.45], [5.87, 3.13, 33.45], [1.46, 6.83, 33.45], [4.4, 9.6, 33.45], [4.4, 4.23, 33.45], [1.47, 2.03, 33.45], [4.4, 0.43, 31.9], [1.45, 5.56, 32.15], [1.46, 1.78, 30.68], [4.4, 4.19, 30.66], [5.86, 8.19, 30.69], [2.93, 8.18, 30.69], [4.39, 1.52, 30.41], [1.43, 4.37, 30.77], [1.46, 9.29, 30.67], [4.4, 7.04, 30.71], [1.46, 5.69, 29.53], [4.4, 0.43, 28.92], [4.4, 6.97, 28.06], [1.46, 9.67, 27.9], [2.87, 3.26, 27.68], [0.07, 3.26, 27.68], [1.49, 7.07, 28.37], [4.42, 9.48, 27.44], [4.4, 4.28, 27.37], [1.47, 2.16, 28.12], [1.47, 6.01, 26.9]], "relaxed_positions_A": [[1.47, 0.85, 6.7], [0.0, 1.7, 7.04], [0.01, 0.0, 8.49], [1.47, 0.85, 9.89], [0.0, 1.7, 10.36], [1.47, 0.85, 11.66], [0.0, 1.7, 12.14], [0.0, 0.0, 13.53], [1.47, 0.85, 14.93], [0.0, 1.7, 15.41], [1.47, 0.85, 16.71], [0.0, 1.7, 17.19], [0.0, 0.0, 18.59], [1.47, 0.85, 19.98], [0.0, 1.7, 20.46], [1.47, 0.84, 21.76], [5.87, 1.69, 22.23], [5.82, 0.01, 23.66], [1.47, 0.82, 25.09], [5.87, 1.71, 25.44], [4.41, 0.85, 6.7], [2.94, 1.7, 7.04], [2.94, 0.0, 8.49], [4.41, 0.85, 9.89], [2.94, 1.7, 10.36], [4.41, 0.85, 11.66], [2.94, 1.7, 12.14], [2.94, 0.0, 13.53], [4.41, 0.85, 14.93], [2.94, 1.7, 15.41], [4.41, 0.85, 16.71], [2.94, 1.7, 17.19], [2.94, 0.0, 18.59], [4.41, 0.85, 19.98], [2.94, 1.7, 20.46], [4.41, 0.86, 21.76], [2.94, 1.7, 22.23], [2.99, 0.01, 23.66], [4.41, 0.9, 25.06], [2.94, 1.71, 25.44], [2.94, 3.39, 6.7], [1.47, 4.24, 7.04], [1.47, 2.55, 8.49], [2.94, 3.39, 9.89], [1.47, 4.24, 10.36], [2.94, 3.39, 11.66], [1.47, 4.24, 12.14], [1.47, 2.54, 13.53], [2.94, 3.39, 14.93], [1.47, 4.24, 15.41], [2.94, 3.39, 16.71], [1.47, 4.24, 17.19], [1.47, 2.54, 18.59], [2.94, 3.39, 19.98], [1.47, 4.24, 20.46], [2.94, 3.39, 21.76], [1.47, 4.24, 22.23], [1.47, 2.52, 23.61], [2.92, 3.37, 25.05], [1.47, 4.12, 25.43], [1.47, 5.94, 6.7], [0.0, 6.78, 7.04], [0.01, 5.09, 8.49], [1.47, 5.94, 9.89], [0.0, 6.78, 10.36], [1.47, 5.94, 11.66], [0.0, 6.78, 12.14], [0.0, 5.09, 13.53], [1.47, 5.94, 14.93], [0.0, 6.78, 15.41], [1.47, 5.94, 16.71], [0.0, 6.78, 17.19], [0.0, 5.09, 18.59], [1.47, 5.94, 19.98], [0.0, 6.78, 20.46], [1.47, 5.92, 21.76], [0.0, 6.78, 22.24], [5.84, 5.04, 23.66], [1.47, 5.89, 25.06], [5.85, 6.84, 25.33], [0.0, 3.39, 6.7], [4.41, 4.24, 7.04], [4.41, 2.55, 8.49], [0.0, 3.39, 9.89], [4.41, 4.24, 10.36], [5.87, 3.39, 11.66], [4.41, 4.24, 12.14], [4.41, 2.54, 13.53], [5.87, 3.39, 14.93], [4.41, 4.24, 15.41], [5.87, 3.39, 16.71], [4.41, 4.24, 17.19], [4.41, 2.54, 18.59], [5.87, 3.39, 19.98], [4.41, 4.24, 20.46], [5.87, 3.39, 21.76], [4.41, 4.24, 22.24], [4.41, 2.57, 23.68], [0.02, 3.37, 25.05], [4.41, 4.25, 25.74], [4.41, 5.94, 6.7], [2.94, 6.78, 7.04], [2.94, 5.09, 8.49], [4.41, 5.94, 9.89], [2.94, 6.78, 10.36], [4.41, 5.94, 11.66], [2.94, 6.78, 12.14], [2.94, 5.09, 13.53], [4.41, 5.94, 14.93], [2.94, 6.78, 15.41], [4.41, 5.94, 16.71], [2.94, 6.78, 17.19], [2.94, 5.09, 18.59], [4.41, 5.94, 19.98], [2.94, 6.78, 20.46], [4.41, 5.94, 21.77], [2.94, 6.78, 22.24], [2.97, 5.04, 23.66], [4.41, 6.0, 25.08], [2.96, 6.84, 25.33], [2.94, 8.48, 6.7], [1.47, 9.33, 7.04], [1.47, 7.63, 8.49], [2.94, 8.48, 9.89], [1.47, 9.33, 10.36], [2.94, 8.48, 11.66], [1.47, 9.33, 12.14], [1.47, 7.63, 13.53], [2.94, 8.48, 14.93], [1.47, 9.33, 15.41], [2.94, 8.48, 16.71], [1.47, 9.33, 17.19], [1.47, 7.63, 18.59], [2.94, 8.48, 19.98], [1.47, 9.33, 20.46], [2.94, 8.49, 21.75], [1.47, 9.33, 22.23], [1.47, 7.63, 23.55], [2.9, 8.48, 25.06], [1.47, 9.29, 25.24], [0.0, 8.48, 6.7], [4.41, 9.33, 7.04], [4.41, 7.63, 8.49], [0.0, 8.48, 9.89], [4.41, 9.33, 10.36], [0.0, 8.48, 11.66], [4.41, 9.33, 12.14], [4.41, 7.63, 13.53], [0.0, 8.48, 14.93], [4.41, 9.33, 15.41], [0.0, 8.48, 16.71], [4.41, 9.33, 17.19], [4.41, 7.63, 18.59], [0.0, 8.48, 19.98], [4.41, 9.33, 20.46], [5.87, 8.49, 21.75], [4.41, 9.33, 22.23], [4.41, 7.71, 23.65], [0.03, 8.48, 25.06], [4.41, 9.48, 25.82], [1.46, 4.96, 45.17], [4.4, 6.81, 44.76], [1.46, 9.51, 44.72], [2.91, 3.05, 44.78], [0.0, 3.05, 44.77], [1.46, 6.81, 44.75], [4.38, 9.28, 44.59], [4.39, 4.11, 44.6], [1.46, 1.95, 44.62], [4.39, 0.32, 43.27], [1.46, 6.0, 43.05], [1.46, 1.84, 41.92], [4.4, 4.32, 41.92], [-0.0, 8.13, 41.96], [2.92, 8.13, 41.96], [4.4, 1.64, 41.98], [1.46, 4.52, 41.9], [1.46, 9.28, 41.96], [4.4, 7.01, 41.95], [1.46, 5.66, 40.5], [4.4, 0.58, 40.5], [4.4, 6.94, 39.1], [1.46, 9.47, 39.1], [2.93, 3.12, 39.1], [5.87, 3.12, 39.1], [1.46, 6.83, 39.09], [4.4, 9.59, 39.1], [4.4, 4.22, 39.1], [1.46, 2.02, 39.1], [4.4, 0.58, 37.69], [1.46, 5.66, 37.69], [1.46, 1.86, 36.28], [4.4, 4.38, 36.28], [5.87, 8.2, 36.28], [2.93, 8.21, 36.28], [4.4, 1.74, 36.28], [1.46, 4.5, 36.28], [1.46, 9.31, 36.28], [4.4, 7.11, 36.28], [1.46, 5.66, 34.88], [4.4, 0.58, 34.88], [4.4, 6.94, 33.47], [1.46, 9.47, 33.47], [2.93, 3.12, 33.47], [5.87, 3.12, 33.47], [1.46, 6.83, 33.47], [4.4, 9.59, 33.47], [4.4, 4.22, 33.47], [1.46, 2.02, 33.47], [4.4, 0.41, 31.93], [1.45, 5.54, 32.19], [1.46, 1.77, 30.71], [4.4, 4.19, 30.65], [5.87, 8.16, 30.73], [2.93, 8.15, 30.73], [4.4, 1.5, 30.45], [1.44, 4.35, 30.81], [1.46, 9.26, 30.71], [4.4, 7.02, 30.75], [1.46, 5.69, 29.59], [4.4, 0.43, 28.95], [4.4, 6.96, 28.09], [1.46, 9.67, 27.94], [2.86, 3.28, 27.73], [0.08, 3.28, 27.73], [1.48, 7.07, 28.42], [4.41, 9.48, 27.48], [4.4, 4.29, 27.41], [1.47, 2.16, 28.16], [1.47, 6.02, 26.94]], "largest_force_eV_per_A": 0.063}, "notes_on_the_results": {"warnings": ["In the slab of BaCu₂O₂, the elements' potentials have shifted from the bulk's by amounts that differ by 0.28 eV, and their mean places its edges.", "BaCu₂O₂'s bare levels, and so the dipole, are those of its partly filled plane, and may be far from a real surface's. So may the line-up, where the crystals hardly bond.", "Alone, the slab of BaCu₂O₂ has rearranged, moving an atom of Cu by 1.3 Å. Its bare levels are that slab's, and the work is measured against it."]}, "run_times": ["structure search with the learned potential PET-MAD and D3 (230 atoms): 439 s on 16 vCPUs (AMD EPYC).", "r²SCAN+rVV10 potentials and edges of a bulk crystal in our DFT code, 2 runs (5 to 10 atoms): 4 to 6 s each on 16 vCPUs (AMD EPYC).", "HSE06 band edges of a bulk crystal in our DFT code, 2 runs (5 to 10 atoms): 5 to 7 s each on 16 vCPUs (AMD EPYC).", "r²SCAN+rVV10 relaxation of a slab in our DFT code, 3 runs (70 to 230 atoms): 83 to 1,234 s each on 16 vCPUs (AMD EPYC, Intel Xeon).", "r²SCAN+rVV10 single point of a slab in our DFT code, 3 runs (70 to 230 atoms): 33 to 480 s each on 16 vCPUs (AMD EPYC, Intel Xeon)."]}